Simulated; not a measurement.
{"material": "P6₃/mmc Mo₂GaC(0001) on P2₁/c La₂Si₂O₇(001)", "family": "metals on semiconductors and insulators", "design": {"substrate": "La2Si2O7", "film": "Mo2GaC", "fit": 1}, "method": "One abrupt interface between two stoichiometric slabs in vacuum, at 0 K, with the film strained to the substrate. Indices are on the axes of each space group's standard setting. Each crystal was relaxed beforehand in r²SCAN+rVV10 in VASP. The learned potential PET-MAD ranked its faces and endings, and with D3 chose the arrangement, and but for magnetic metals and some other magnets set the film's thinning and inner displacements and each slab's far face, which DFT holds as they are. r²SCAN+rVV10 in our DFT code (PAW, 480 eV, dipole correction) relaxed up to 6 Å on each side of the interface, and the same atoms of each slab alone, for up to three pairs of endings. The values are those of the pair with the highest work of separation less the cost of its two cuts, which is the potential's less what the bare slabs gain in DFT. Band edges are those of the unstrained bulk crystals in HSE06, plus any spin–orbit shift from r²SCAN in VASP, lined up by the atoms' potentials in each slab's middle, and followed to the interface along any field there.", "check_against_measurements": {"summary": "The barriers were compared with published measurements on 249 pairs, whatever face was measured and with a pair's two barriers related by its measured gap, and were 0.45 eV off for electrons and 0.53 for holes (root mean square), with the largest misses on wide gaps. Their differences between two substrates under one metal beat predicting none, though for electrons only narrowly without the gaps of over 5 eV, but those between two metals on one substrate didn't: they were 0.44 eV off against 0.38, though 70% of those measured at 0.2 eV or more had the right sign. The works were compared with those of 62 pairs, mostly from liquid drops on ceramics or glass and then raised by 28% (the median by which the solid metals' calculated surface energies exceed their liquids' measured surface tensions), and were 0.76 J/m² too high on average, most of all on nitrides, SiC and diamond, and their differences were worse than predicting none (1.04 against 0.54 J/m²). The dipole is unchecked. Where two metals' barriers were calculated to differ by 0.65 eV or more, the measured difference was typically a third of that, so a ranking of metals is the calculation's, and may not hold in real contacts. The 25 electron barriers that were calculated at 0.6 eV or less, with 1.5 eV or more for holes, were 0.5 eV too low on average. About a fifth of the library was added after this comparison: most of its magnets, ordered alloys and semimetals, every crystal of over 24 atoms, and those with Pr, Nd or a noble gas. Eleven electron barriers with those metals, seven of them Cr's, were then 0.77 eV off, or 0.43 without Cr on BN, which was 2.2 eV too low. Three more were stopped unfinished.", "properties": {"electron barrier": {"bar": "missed, with an error in a change of substrate of 0.63 eV, against a bar of 0.40 and 1.31 for predicting no change", "least_change_taken_as_resolved": "0.65 eV"}, "hole barrier": {"bar": "missed, with an error in a change of substrate of 0.80 eV, against a bar of 0.40 and 1.71 for predicting no change", "least_change_taken_as_resolved": "0.8 eV"}}, "failed": {"a barrier's change between two metals on one substrate": "an error of 0.44 eV, against a bar of 0.40 and 0.38 for predicting no change", "work of separation": "an error in a change of 1.04 J/m², against a bar of 0.45 and 0.54 for predicting no change"}}, "known_limit": "Against measurements of liquid metals on crystals with a gap, this method's works of separation did worse than predicting no change. They are those of ideal, clean faces, and can be many times the measured ones, above all on diamond, SiC and nitrides.", "warnings": ["Only those faces of La₂Si₂O₇ that have small cells were tried, so it may have one of lower energy.", "Nothing tests how far the two crystals would react in time, or whether this interface could be grown. Other faces, endings or oxygen contents can give very different values."], "substrate": {"formula": "La2Si2O7", "space_group": "P2_1/c", "lattice_lengths_A": [5.424, 8.746, 14.177], "face": "(001)", "cells_in_the_ending": 1, "outer_planes_before_relaxing": "LaO₂, SiO at 0.9 Å, LaO₂ at 2.1 Å, O₂ at 2.4 Å", "on_the_relaxed_bare_face": "each element's outermost atom lies at a depth of 0.0 Å for O, 1.0 Å for La and 1.1 Å for Si", "hse06_gap_eV": 6.95, "r2scan_rvv10_gap_without_spin_orbit_coupling_eV": 5.57, "spin_orbit_coupling_included": true, "bare_ionisation_energy_eV": 7.47, "bare_electron_affinity_eV": 0.52}, "film": {"formula": "Mo2GaC", "space_group": "P6_3/mmc", "lattice_lengths_A": [3.046, 3.046, 13.104], "face": "(0001)", "cells_in_the_ending": 1, "outer_planes_before_relaxing": "Mo, C at 1.2 Å, Mo at 2.3 Å", "on_the_relaxed_bare_face": "each element's outermost atom lies at a depth of 0.0 Å for Mo, 1.1 Å for C and 4.4 Å for Ga", "note": "The lattice lengths are the unstrained crystal's, and the bare levels the strained film's.", "bare_work_function_eV": 4.8}, "fit": "6 cells of Mo₂GaC(0001) on 1 of La₂Si₂O₇(001), with [1-100] along [100], in 47.4 Å² and 114 atoms; the film is strained by +2.8% and −4.3% in the plane and +1.2% along its normal", "values": {"electron_barrier_eV": 2.87, "hole_barrier_eV": 4.08, "work_of_separation_J_per_m2": 1.77, "shortest_distance_across_A": 2.07, "interface_dipole_eV": 1.41}, "standard_errors": {}, "definitions": {"electron_barrier_eV": "The substrate's conduction edge less the Fermi level.", "hole_barrier_eV": "The Fermi level less the substrate's valence edge.", "work_of_separation_J_per_m2": "The energy to part the interface into two relaxed slabs, with the film still strained.", "shortest_distance_across_A": "The shortest distance between an atom of the substrate and one of the film.", "interface_dipole_eV": "How far joining raises the film's levels against the substrate's, from where a common vacuum level puts them."}, "search": ["the learned potential PET-MAD, with D3's dispersion, relaxed 64 placings of 4 pairs of endings, and has a work of separation of 2.01 J/m² for this one", "La₂Si₂O₇ ends, before relaxing and in one cell of its face, in LaO₂, SiO at 0.9 Å, LaO₂ at 2.1 Å, O₂ at 2.4 Å", "Mo₂GaC ends, before relaxing and in one cell of its face, in Mo, C at 1.2 Å, Mo at 2.3 Å"], "other_endings": ["in the same DFT with Mo₂GaC ending in Ga, Mo at 2.1 Å, which ranks 0.45 J/m² behind: electron barrier 2.63 eV, hole barrier 4.32 eV, dipole +1.63 eV and work of separation 1.37 J/m², with a bare work function of 4.78 eV for Mo₂GaC and Ga–O nearest across (its joined cell's furthest atom, of La, moved 0.75 Å)", "in the same DFT with La₂Si₂O₇ ending in LaO, O at 0.4 Å, SiO at 1.2 Å, LaO₂ at 2.4 Å, which ranks 0.49 J/m² behind: electron barrier 3.12 eV, hole barrier 3.83 eV, dipole +2.12 eV and work of separation 1.38 J/m², with a bare ionisation energy of 6.51 eV for La₂Si₂O₇ and Mo–O nearest across (its joined cell's furthest atom, of O, moved 0.83 Å)"], "bonding": "shortest distance across 2.07 Å (Mo–O, the film's atom first); contacts within 1.17 times their covalent radii and 0.7 Å of both atoms' shortest: Mo–O 6.3 per nm² at 2.07–2.28 Å, Mo–La 4.2 per nm² at 2.99–3.91 Å", "structure": {"cell_A": [[5.424, 0.0, 0.0], [0.0, 8.746, 0.0], [0.0, 0.0, 46.08]], "symbols": "O O La Si O O La O O O Si Si O O O La O O Si La O O O O La Si O O La O O O Si Si O O O La O O Si La O O O O La Si O O La O O O Si Si O O O La O O Si La O O Ga Mo C Mo Ga Mo C Mo Ga Mo C Mo Ga Mo C Mo Ga Mo C Mo Ga Mo C Mo Ga Mo C Mo Ga Mo C Mo Ga Mo C Mo Ga Mo C Mo Ga Mo C Mo Ga Mo C Mo", "substrate_atoms": 66, "positions_from_the_learned_potential_A": [[0.54, 3.92, 7.38], [3.5, 3.25, 6.76], [1.68, 2.15, 7.29], [4.41, 4.22, 7.7], [4.05, 5.78, 7.73], [1.25, 6.98, 8.9], [4.32, 7.54, 8.99], [0.1, 1.23, 8.97], [4.15, 3.62, 9.24], [2.94, 1.24, 9.2], [4.28, 2.06, 9.67], [1.47, 6.64, 10.45], [2.85, 7.35, 10.95], [1.41, 5.08, 10.92], [0.22, 7.45, 11.17], [1.46, 0.93, 11.22], [4.53, 1.91, 11.25], [1.96, 2.87, 12.35], [1.58, 4.43, 12.41], [4.2, 7.08, 13.1], [2.81, 5.11, 13.22], [0.22, 4.67, 13.29], [2.73, 0.29, 13.39], [0.14, 0.74, 13.45], [4.17, 2.7, 13.58], [1.37, 0.06, 14.27], [0.98, 7.25, 14.33], [3.78, 6.43, 15.4], [1.49, 5.32, 15.45], [2.77, 3.1, 15.59], [1.54, 0.69, 15.76], [0.18, 3.02, 15.84], [1.55, 2.23, 16.27], [4.07, 6.52, 16.98], [0.01, 5.73, 17.4], [4.07, 8.06, 17.48], [2.84, 5.65, 17.66], [4.12, 3.43, 17.79], [1.83, 2.32, 17.85], [4.63, 1.5, 18.91], [4.24, 8.68, 18.98], [1.44, 6.04, 19.66], [0.05, 8.01, 19.79], [2.88, 8.45, 19.86], [5.39, 4.08, 19.96], [2.8, 3.64, 20.02], [1.41, 1.67, 20.15], [4.04, 4.29, 20.85], [3.65, 5.85, 20.93], [0.98, 6.63, 21.95], [4.21, 7.85, 21.97], [5.42, 1.28, 22.07], [4.19, 3.64, 22.34], [2.87, 1.32, 22.69], [4.29, 2.11, 22.91], [1.31, 6.57, 23.52], [2.79, 7.17, 23.85], [1.08, 5.03, 24.05], [0.26, 7.64, 24.21], [1.43, 1.18, 24.71], [4.74, 2.0, 24.45], [1.75, 3.16, 25.95], [1.08, 4.59, 25.64], [4.02, 6.89, 25.8], [1.97, 5.8, 26.27], [4.96, 4.71, 26.15], [3.78, 0.03, 39.32], [4.68, 1.48, 37.22], [0.21, 0.02, 36.04], [3.86, 0.02, 34.83], [4.79, 1.48, 32.72], [3.85, 0.06, 30.64], [0.3, 0.07, 29.45], [4.74, 1.38, 28.25], [3.78, 2.94, 39.32], [4.68, 4.4, 37.22], [0.21, 2.94, 36.04], [3.86, 2.94, 34.83], [4.79, 4.4, 32.72], [3.85, 2.95, 30.57], [0.22, 2.92, 29.3], [4.77, 4.44, 28.22], [1.07, 1.49, 39.32], [1.97, 2.94, 37.22], [2.92, 1.48, 36.04], [1.15, 1.48, 34.83], [2.08, 2.94, 32.72], [1.17, 1.53, 30.63], [2.92, 1.53, 29.33], [1.93, 2.9, 28.08], [3.78, 5.86, 39.32], [4.68, 7.31, 37.22], [0.21, 5.85, 36.04], [3.86, 5.85, 34.83], [4.79, 7.31, 32.72], [3.82, 5.8, 30.62], [0.22, 5.83, 29.44], [4.68, 7.37, 28.42], [1.07, 4.4, 39.32], [1.97, 5.86, 37.22], [2.92, 4.4, 36.04], [1.15, 4.4, 34.83], [2.08, 5.85, 32.72], [1.17, 4.36, 30.57], [2.93, 4.34, 29.27], [2.0, 5.88, 28.3], [1.07, 7.32, 39.32], [1.97, 0.03, 37.22], [2.92, 7.31, 36.04], [1.15, 7.31, 34.83], [2.08, 0.02, 32.72], [1.13, 7.31, 30.65], [2.88, 7.32, 29.48], [2.04, 0.05, 28.26]], "relaxed_positions_A": [[0.54, 3.92, 7.38], [3.5, 3.25, 6.76], [1.68, 2.15, 7.29], [4.41, 4.22, 7.7], [4.05, 5.78, 7.73], [1.25, 6.98, 8.9], [4.32, 7.54, 8.99], [0.1, 1.23, 8.97], [4.15, 3.62, 9.24], [2.94, 1.24, 9.2], [4.28, 2.06, 9.67], [1.47, 6.64, 10.45], [2.85, 7.35, 10.95], [1.41, 5.08, 10.92], [0.22, 7.45, 11.17], [1.46, 0.93, 11.22], [4.53, 1.91, 11.25], [1.96, 2.87, 12.35], [1.58, 4.43, 12.41], [4.2, 7.08, 13.1], [2.81, 5.11, 13.22], [0.22, 4.67, 13.29], [2.73, 0.29, 13.39], [0.14, 0.74, 13.45], [4.17, 2.7, 13.58], [1.37, 0.06, 14.27], [0.98, 7.25, 14.33], [3.78, 6.43, 15.4], [1.49, 5.32, 15.45], [2.77, 3.1, 15.59], [1.54, 0.69, 15.76], [0.18, 3.02, 15.84], [1.55, 2.23, 16.27], [4.07, 6.52, 16.98], [0.01, 5.73, 17.4], [4.07, 8.06, 17.48], [2.84, 5.65, 17.66], [4.12, 3.43, 17.79], [1.83, 2.32, 17.85], [4.63, 1.5, 18.91], [4.24, 8.68, 18.98], [1.44, 6.04, 19.66], [0.05, 8.01, 19.79], [2.88, 8.45, 19.86], [5.39, 4.08, 19.96], [2.8, 3.64, 20.02], [1.41, 1.67, 20.15], [4.04, 4.3, 20.86], [3.63, 5.86, 20.93], [0.93, 6.54, 21.95], [4.21, 7.85, 21.98], [5.43, 1.28, 22.06], [4.19, 3.66, 22.35], [2.89, 1.33, 22.72], [4.31, 2.13, 22.92], [1.27, 6.53, 23.51], [2.73, 7.18, 23.84], [1.05, 5.01, 24.11], [0.2, 7.61, 24.16], [1.44, 1.11, 24.69], [4.82, 2.04, 24.45], [1.83, 3.1, 26.0], [1.1, 4.5, 25.69], [4.07, 6.59, 25.7], [1.92, 5.77, 26.32], [4.99, 4.53, 26.23], [3.8, 0.07, 39.4], [4.7, 1.53, 37.3], [0.23, 0.07, 36.11], [3.89, 0.07, 34.91], [4.81, 1.52, 32.8], [3.85, 0.09, 30.74], [0.31, 0.1, 29.59], [4.74, 1.42, 28.38], [3.8, 2.99, 39.4], [4.7, 4.44, 37.3], [0.23, 2.98, 36.11], [3.89, 2.98, 34.91], [4.81, 4.44, 32.8], [3.85, 2.98, 30.64], [0.26, 2.95, 29.41], [4.8, 4.46, 28.34], [1.09, 1.53, 39.4], [1.99, 2.98, 37.3], [2.94, 1.52, 36.11], [1.17, 1.52, 34.91], [2.1, 2.98, 32.8], [1.16, 1.57, 30.71], [2.93, 1.54, 29.47], [2.04, 2.94, 28.27], [3.8, 5.9, 39.4], [4.7, 7.36, 37.3], [0.23, 5.9, 36.11], [3.89, 5.9, 34.91], [4.81, 7.35, 32.8], [3.85, 5.86, 30.71], [0.23, 5.9, 29.52], [4.74, 7.44, 28.49], [1.09, 4.44, 39.4], [1.99, 5.9, 37.3], [2.94, 4.44, 36.11], [1.17, 4.44, 34.91], [2.1, 5.9, 32.8], [1.15, 4.41, 30.67], [2.97, 4.42, 29.42], [2.03, 5.92, 28.39], [1.09, 7.36, 39.4], [1.99, 0.07, 37.3], [2.94, 7.36, 36.11], [1.17, 7.36, 34.91], [2.1, 0.07, 32.8], [1.14, 7.34, 30.75], [2.94, 7.34, 29.58], [2.06, 0.03, 28.39]], "largest_force_eV_per_A": 0.069}, "run_times": ["structure search with the learned potential PET-MAD and D3 (114 atoms): 342 s on 16 vCPUs (Intel Xeon).", "r²SCAN+rVV10 potentials and edges of a bulk crystal in our DFT code (44 atoms): 11 s on 16 vCPUs (AMD EPYC).", "HSE06 band edges of a bulk crystal in our DFT code (44 atoms): 19 s on 60 vCPUs (AMD EPYC).", "r²SCAN+rVV10 relaxation of a slab in our DFT code, 7 runs (48 to 114 atoms): 37 to 594 s each on 16 vCPUs (AMD EPYC, Intel Xeon).", "r²SCAN+rVV10 single point of a slab in our DFT code, 7 runs (48 to 114 atoms): 32 to 238 s each on 16 vCPUs (AMD EPYC, Intel Xeon)."]}